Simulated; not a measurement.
{"property": "nucleation of a metal on a surface: a small cluster, flat against heaped", "metal": "Ti", "atoms": 2, "substrate": "monolayer MoTe₂", "series": ["Ti clusters on monolayer MoTe₂, by the number of atoms", "Clusters of 2 atoms on monolayer MoTe₂, by the metal", "Clusters of 2 Ti atoms, by the substrate"], "slab": "It's one free-standing layer. Its cell has 48 atoms.", "method": "Plane-wave PAW DFT, with a dipole correction, a 2×2 k-mesh and 0.03 eV of Gaussian smearing, from which the energies are extrapolated to none. r²SCAN+rVV10 (cutoff 450 eV) chose the structures. PBEsol (420 eV) and rev-vdW-DF2 (420 eV) relaxed those again wherever they give a value, with no wider search. Each of these has its own lattice constant. HSE06+D3(BJ) (420 eV) gives single points on r²SCAN+rVV10's structures. In the DFT code each final energy had a search for lower electronic states with collinear spins, which doesn't try every magnetic order. There is no spin–orbit, zero-point or thermal term, and no vibrations were calculated. The free atom is in each method's lowest state, which needn't be the real atom's.", "search": "The learned potentials PET-MAD-S v1.6.0 and PET-OMat-S v1.0.0 (with D3) and a third one relaxed 350 random, grown and altered starts, and any that split or came within 4.3 Å of its periodic image was dropped. r²SCAN+rVV10 at 450 eV on a 1×1 k-mesh shifted off Γ began to relax 12 of their low structures, and went on with 3, of which 1 had the full settings. A potential also chose some of the relaxations' steps, but every structure here ends on DFT's own forces (at most 0.06 eV/Å, or 0.08 in the other relaxed methods).", "definitions": "A cluster is heaped if an atom sits on top of others, or stands over 1.2 Å above one and clearly further from the slab, so an upright one counts. Any other is called flat, and can be tilted, puckered or even three-dimensional. Either may be a saddle. One under which a bond of the slab has parted counts apart, as reacted. Reactions, alloying and defects weren't searched for. But for their difference, the energies are of the lower of flat and heaped, and a positive binding is a gain.", "known_errors": "This method missed our own marks against measurements. In r²SCAN+rVV10, dimers' binding on metals had a median error of 47% (0.09 eV; always guessing the measured median gives 34%), too strong in 6 of 14, with the right sign in 10 of 11 changes over 0.1 eV. Lone atoms' binding, nearly all on metals, had a median error of 26% (0.53 eV; always guessing the measured median gives 15%), too strong in 21 of 26, with the right sign in 48 of 62 changes over 0.1 eV. Whether the flat cluster of six is the lower gave the observed wetting in 50 of 59 pairs, and wrongly said 'wets' in 9 and 'does not wet' in 0, while guessing that metals alone are wetted gets 50. No nitride, silica or passivated face was among these. A search of twice the effort from another seed, on 25 random pairs of this sort, ended over 0.1 eV lower for 8 of 129 structures and as much higher for 1 (by at most 1.2 eV, or 11% of that one's binding against free atoms). It found 6 forms that the first hadn't, and missed 3. With a denser mesh (and a metal one layer thicker) or a wider sheet, the binding per atom of 12 clusters of four against free atoms moved by at most 0.09 eV (2%). Heaped less flat moved by at most 0.11 eV (10% of its mean size), but for one case whose new search missed the lowest heap, by 2.0 eV.", "energies_eV": {"binding per atom, against lone adatoms": {"r²SCAN+rVV10": 0.39, "HSE06+D3(BJ)": 0.42}, "binding of the last atom, against a lone adatom": {"r²SCAN+rVV10": 0.78, "HSE06+D3(BJ)": 0.85}, "energy per atom over the bulk metal": {"r²SCAN+rVV10": 2.67, "PBEsol": 2.88, "rev-vdW-DF2": 2.85}, "binding per atom, against free atoms": {"r²SCAN+rVV10": 2.21, "PBEsol": 2.94, "rev-vdW-DF2": 2.54, "HSE06+D3(BJ)": 2.4}}, "agreement_on_the_sign": {"binding per atom, against lone adatoms": "all 4 methods agree"}, "changes_of_form": ["The methods' values for the flat cluster are of unlike magnetic states, whose atoms' moments sum to 5.0 μB in r²SCAN+rVV10, 1.2 μB in PBEsol, 1.2 μB in rev-vdW-DF2 and 5.1 μB in HSE06+D3(BJ)."], "forms_not_found": {"heaped": "Of the heaped structures that r²SCAN+rVV10 followed, 4 became flat."}, "structures_in_r²SCAN+rVV10": {"surface_cell_ang": [[14.16, 0.0], [7.08, 12.26]], "flat": {"shape": "a line", "raised_atoms": 0, "distances_between_neighbours_ang": [2.93], "each_atom's_nearest_in_the_slab_ang": ["Te 2.67, Te 2.73, Te 2.86", "Te 2.69, Te 2.71, Te 2.83"], "heights_over_the_clean_slab's_highest_atom_but_H_ang": [1.69, 1.65], "largest_move_of_a_slab_atom_but_H_ang": 0.3, "bader_charge_e": 1.54, "atoms'_Hirshfeld_moments_muB": [2.5, 2.5], "moment_of_the_cell_muB": 6.0, "highest_filled_and_lowest_empty_level_on_the_mesh_from_the_vacuum_eV": [-3.83, -3.47], "binding_within_the_cluster_lifted_off_and_frozen_eV": 1.2, "binding_of_that_frozen_cluster_to_the_slab_eV": 3.22, "distance_to_its_periodic_image_ang": 11.2, "atoms_from_its_middle_ang": ["Ti -0.72 1.28 0.02", "Ti 0.72 -1.28 -0.02"], "nearest_slab_atoms_ang": ["Te -1.07 -0.55 -1.89", "Te 2.72 -0.47 -1.66", "Te 1.04 2.67 -1.54", "Te 0.88 -3.60 -1.63", "Te -2.65 2.54 -1.66"]}}, "states_in_HSE06+D3(BJ)": {"flat": {"moment_of_the_cell_muB": 6.0, "highest_filled_and_lowest_empty_level_on_the_mesh_from_the_vacuum_eV": [-3.9, -3.24]}, "clean slab": {"band_edges_from_the_vacuum_on_a_3x3_mesh_through_Gamma_eV": [-5.21, -3.7]}}, "lone_adatom": {"binding_against_the_free_atom_eV": {"r²SCAN+rVV10": 1.82, "HSE06+D3(BJ)": 1.98}, "in_r²SCAN+rVV10": {"each_atom's_nearest_in_the_slab_ang": ["Te 2.70, Te 2.70, Te 2.75"], "heights_over_the_clean_slab's_highest_atom_but_H_ang": [1.69], "largest_move_of_a_slab_atom_but_H_ang": 0.13, "bader_charge_e": 0.88, "atoms'_Hirshfeld_moments_muB": [2.4], "moment_of_the_cell_muB": 4.0, "highest_filled_and_lowest_empty_level_on_the_mesh_from_the_vacuum_eV": [-3.72, -3.44]}}, "free_atom's_unpaired_electrons": {"r²SCAN+rVV10": 4.0, "PBEsol": 4.0, "rev-vdW-DF2": 3.5, "HSE06+D3(BJ)": 2.0}, "bulk_metal_cohesive_energy_eV": {"r²SCAN+rVV10": 4.87, "PBEsol": 5.82, "rev-vdW-DF2": 5.38}, "clean_slab_in_r²SCAN+rVV10": {"band_edges_from_the_vacuum_on_a_3x3_mesh_through_Gamma_eV": [-5.07, -3.9]}, "run_times": ["relaxations with a learned potential, and not DFT, 6 runs (49 to 50 atoms): 1 to 13 s each on one shared H100.", "search for a cluster's structures on the learned potential PET-MAD-S v1.6.0, 2 runs (49 to 50 atoms): 62 to 173 s each on 8 vCPUs (AMD EPYC, Intel Xeon).", "search for a cluster's structures on the learned potential PET-OMat-S v1.0.0, 2 runs (49 to 50 atoms): 70 to 159 s each on 8 vCPUs (AMD EPYC).", "r²SCAN+rVV10 points of a first look at a cluster, in the DFT code, 8 runs (49 to 50 atoms): 240 to 1,085 s each on 8 vCPUs (AMD EPYC 9755, Intel Xeon).", "r²SCAN+rVV10 points of a first look at a cluster (first steps chosen on PET-MAD-S v1.6.0, corrected to them), in the DFT code, 7 runs (49 to 50 atoms): 270 to 921 s each on 8 vCPUs (AMD EPYC, AMD EPYC 9755, Intel Xeon).", "r²SCAN+rVV10 points of a first look at a cluster (first steps chosen on PET-OMat-S v1.0.0, corrected to them), in the DFT code, 5 runs (49 to 50 atoms): 284 to 1,215 s each on 8 vCPUs (AMD EPYC 9755, Intel Xeon).", "r²SCAN+rVV10 points that relax a cluster (first steps chosen on PET-MAD-S v1.6.0, corrected to them), in the DFT code (50 atoms): 403 s on 8 vCPUs (AMD EPYC 9755).", "r²SCAN+rVV10 points that relax a cluster, in the DFT code, 3 runs (49 to 50 atoms): 252 to 4,590 s each on 8 vCPUs (AMD EPYC, Intel Xeon).", "r²SCAN+rVV10 points that relax a cluster, with the search for lower states (first steps chosen on PET-MAD-S v1.6.0, corrected to them), in the DFT code (50 atoms): 6,175 s on 16 vCPUs (Intel Xeon).", "r²SCAN+rVV10 points that relax a cluster, with the search for lower states, in the DFT code, 2 runs (49 to 50 atoms): 1,043 to 1,582 s each on 16 vCPUs (AMD EPYC, Intel Xeon).", "PBEsol points that relax a cluster, with the search for lower states (first steps chosen on PET-MAD-S v1.6.0, corrected to them), in the DFT code (50 atoms): 1,397 s on 16 vCPUs (Intel Xeon).", "rev-vdW-DF2 points that relax a cluster, with the search for lower states (first steps chosen on PET-MAD-S v1.6.0, corrected to them), in the DFT code (50 atoms): 481 s on 16 vCPUs (AMD EPYC).", "HSE06+D3(BJ) single point of a cluster on its slab, with the search for lower states, in the DFT code, 2 runs (49 to 50 atoms): 181 to 320 s each on one H100.", "r²SCAN+rVV10 single points of a cluster lifted off its slab, with the search for lower states, in the DFT code (2 atoms): 447 s on 8 vCPUs (AMD EPYC 9755).", "r²SCAN+rVV10 scan of a sheet's lattice constant in the DFT code (3 atoms): 17 s on 8 vCPUs (AMD EPYC).", "r²SCAN+rVV10 relaxation of a clean slab (48 atoms): 267 s on 16 vCPUs (AMD EPYC).", "test of whether clusters break a slab's bonds, on the learned potential PET-MAD-S v1.6.0 (52 atoms): 71 s on 4 vCPUs (Intel Xeon).", "test of whether clusters break a slab's bonds, on the learned potential PET-OMat-S v1.0.0 (52 atoms): 50 s on 4 vCPUs (AMD EPYC).", "drawing of a cluster's random starts, 14 runs (49 to 54 atoms): 2 to 6 s each on 4 vCPUs (AMD EPYC, Intel Xeon).", "r²SCAN+rVV10 points that relax a cluster (first steps chosen on PET-OMat-S v1.0.0, corrected to them), in the DFT code, 2 runs (49 atoms): 189 to 302 s each on 8 vCPUs (AMD EPYC, AMD EPYC 9755).", "PBEsol scan of a sheet's lattice constant in the DFT code (3 atoms): 17 s on 8 vCPUs (AMD EPYC).", "PBEsol relaxation of a clean slab, 2 runs (48 atoms): 13 to 83 s each on 16 vCPUs (AMD EPYC).", "PBEsol points that relax a cluster, with the search for lower states, in the DFT code (49 atoms): 465 s on 16 vCPUs (Intel Xeon).", "rev-vdW-DF2 scan of a sheet's lattice constant in the DFT code (3 atoms): 22 s on 8 vCPUs (AMD EPYC).", "rev-vdW-DF2 relaxation of a clean slab, 2 runs (48 atoms): 18 to 296 s each on 16 vCPUs (AMD EPYC, Intel Xeon).", "rev-vdW-DF2 points that relax a cluster, with the search for lower states, in the DFT code (49 atoms): 352 s on 16 vCPUs (Intel Xeon 6975P-C).", "r²SCAN+rVV10 single point of a clean slab, with the search for lower states, in the DFT code (48 atoms): 233 s on 16 vCPUs (AMD EPYC).", "r²SCAN+rVV10 states of a free atom in the DFT code (1 atoms): 146 s on 8 vCPUs (AMD EPYC).", "r²SCAN+rVV10 relaxation of a bulk metal in the DFT code (2 atoms): 12 s on 8 vCPUs (AMD EPYC).", "r²SCAN+rVV10 single point of a clean slab, for its band edges, in the DFT code (48 atoms): 7 s on one H200.", "PBEsol single point of a clean slab, with the search for lower states, in the DFT code (48 atoms): 52 s on 16 vCPUs (AMD EPYC).", "PBEsol states of a free atom in the DFT code (1 atoms): 24 s on 8 vCPUs (AMD EPYC).", "PBEsol relaxation of a bulk metal in the DFT code (2 atoms): 9 s on 8 vCPUs (AMD EPYC).", "rev-vdW-DF2 single point of a clean slab, with the search for lower states, in the DFT code (48 atoms): 66 s on 16 vCPUs (AMD EPYC).", "rev-vdW-DF2 states of a free atom in the DFT code (1 atoms): 72 s on 8 vCPUs (AMD EPYC).", "rev-vdW-DF2 relaxation of a bulk metal in the DFT code (2 atoms): 9 s on 8 vCPUs (AMD EPYC).", "HSE06+D3(BJ) single point of a clean slab, with the search for lower states, in the DFT code (48 atoms): 43 s on one H200.", "HSE06+D3(BJ) states of a free atom in the DFT code (1 atoms): 34 s on 8 vCPUs (AMD EPYC).", "HSE06+D3(BJ) single point of a clean slab, for its band edges, in the DFT code (48 atoms): 14 s on one H200."]}